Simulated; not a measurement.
{"series": "Thermal ALD from NiCp(NO) and Si2H6", "what_changes": "the film or its face", "about": "These values are gathered from the members' own records, and the series may have further members that aren't given here. A pair of members is compared in the methods that have both. The methods disagree on it if two put it in opposite orders, each by more than any stated margin, and it's otherwise too close to tell if one is within that margin. Signs are counted likewise. A percentage is null where the mean size is within the margin. Agreement between methods doesn't show that they're right.", "quantities": [{"quantity": "the lowest temperature at which the precursor by itself goes on depositing its metal, or a carbide, nitride, oxide or phosphide of it, in K", "methods_and_checks": ["Our own mean-field simulations of thermal ALD on one face of the film, every 25 °C from 50 to 650 °C, with rate constants from plane-wave DFT: rev-vdW-DF2's structures and vibrations, and each functional's single points. Doses are 10 Pa of the precursor for 2 s and 100 Pa of each co-reactant for 10 s. optB88-vdW is close kin to rev-vdW-DF2, and RPBE has no dispersion, which can give a molecule a false barrier to landing. The model has only the film's own surface and buries free carbon only where a quantity says so, so it can miss the decomposition that ends a real window. It assumes that by-products never return, so that an uphill cycle can run, that a dose of Si or B limits itself, and that just one layer of a compound film can react in a cycle, and mixes freely. It also assumes that H and a co-reactant's own species don't crowd the precursor's, though in DFT's layers they do. Many windows rest on that, so a note gives rev-vdW-DF2's value with shared crowding where it differs. Each cycle has its own list of steps, whose choice can change a carbon-bearing precursor's growth hundreds of times, and decide whether there is any. A full layer can jam, since a step's products need their whole size in it, which can give a false lack of growth. Growth can be very sensitive to those sizes: making one residue 7% smaller cut one cycle's a hundredfold, and giving fragments that differ only in H their own sizes, in place of one, moved some onsets by over 200 K, in several functionals alike. Growth counts as the film's where it's near its composition, the precursor doesn't go on depositing with its residues, and no one foreign solid stays favoured, with over one atom a nm² of its foreign elements on the face, through all the doses (in unlimited growth, the precursor's) of the last cycle, or of most of the last ones where they swing. One usually is after some dose, so a real film may be impure. Growth doesn't count as self-limited where a longer dose of the precursor, or of a co-reactant with Al or Zn, was found to raise the deposit steeply, to several layers. All four functionals put every checked deposition from a halide, a carbonyl or RuO4 too far uphill, by about half of its enthalpy's mean size, so a lack of growth, or etching, may be false even where they agree. This model missed our pass mark against published processes (70% of each outcome right, and temperatures within 50 K, better than guessing their median and 75% in order). So did an earlier version, whose cases guided its changes. It ran at its own doses, on flat faces, and is fitted to no case, but wasn't built blind to any. Growth counted, self-limited or not, at any temperature that the paper tried, unless one foreign solid stayed favoured. The figures are rev-vdW-DF2's. Its new cases are too few for a pass. Of 6 processes that grew the metal, it grew it in 3, but all of those are just old cases with one more dose. In 6 that grew an oxide or a nitride, it grew no metal, but nothing else either. For 7 precursors, its temperatures of decomposition were a mean 219 K from the published ones (42% of the absolute temperature; +162 K with its sign), or 120 K (23%; +40 K) if their carbon can become graphite, against 85 K for guessing their median. Many of the published ones are only upper bounds, and one is disputed. On the old cases, which are no test of the changes, it grew the metal in 19 of the 24 that did (RPBE in 4, and rev-vdW-DF2 in 2 if every adsorbate crowds every other), and wrongly in 3 of the 11 that didn't. It was off by 78 K (16%; +58 K) in 18 lowest reported temperatures of growth, against 47 K for guessing, and by 267 K (50%; +255 K) in 8 of decomposition, or 126 K (24%; +37 K) with graphite, against 86 K. Temperatures outside 50 to 650 °C count as those ends, and without graphite 9 of the 15 precursors didn't decompose below 650 °C. Most of the processes that grew the metal burn the ligands of Ru, Rh or Ir, and none confirms the model's growth from a chloride, or of a silicide or an aluminide. The model also missed our pass mark on published processes for Co, Cu, Ni, Pt, W and four nitrides, with no silicide or aluminide among them. They were listed beforehand, but the model was then changed after runs on closely related cycles, and a few weren't calculated. In rev-vdW-DF2 it grew the metal in 13 of 15 that did (7 if every adsorbate crowds every other, and 4 in RPBE), though two of those were only a Cu precursor's own decomposition. The count stayed at 13 until more of nitrogen's steps were added, which made it 14, but that came after these results had been seen, so the gain is no test. It grew the metal in just 2 of 12 more that had been set aside as poorer tests. It grew a conducting nitride in 2 of 10 that did, and only from 450 °C. Of 28 that gave an oxide, another nitride or nothing, it wrongly grew the conductor in 11 (4 with that crowding), and nothing in 14. With O₂ or O₃ as the only co-reactant, all 12 processes of Co, Cu, Ni and W really gave oxides, but it gave the metal in 7. It was off by a mean 122 K (23% of the absolute temperature; +89 K with its sign) in 11 lowest reported temperatures of growth, most of all on the nitrides, against 79 K for guessing their median. In 11 temperatures of decomposition, many only bounds and none on Cu or Ni, it was off by 264 K (51%; +264 K), or 135 K (26%; +84 K) with graphite, against 66 K. Those figures count as 650 °C the 2 that didn't grow below that, and the 7 that didn't decompose (1 with graphite)."], "members": [{"member": "NiSi(010)", "note": "With shared crowding, 848 K. Any metal from the precursor by itself grows at this compound face's rates, though it would soon cover the face, so such growth may be false. The precursor's carbon has no sink in the model's main runs, so any that stays shuts the face, and limits the growth by assumption. A lack of deposition by the precursor alone, or a window's upper end, is therefore no sign that it's stable. In the other limit, if its carbon can also become graphite with no barrier, which may be too easy, the precursor alone still stops up to 650 °C in rev-vdW-DF2. Other residues, or fragments that don't reach bare C, can still shut the face, so that is no sign of stability either.", "rev-vdW-DF2": 823.0, "r²SCAN+rVV10": 873.0, "optB88-vdW": 823.0, "RPBE": 823.0}, {"member": "NiSi(111)", "note": "No temperature can be given in rev-vdW-DF2, r²SCAN+rVV10, optB88-vdW and RPBE. With shared crowding, 823 K. The precursor's carbon has no sink in the model's main runs, so any that stays shuts the face, and limits the growth by assumption. A lack of deposition by the precursor alone, or a window's upper end, is therefore no sign that it's stable. In the other limit, if its carbon can also become graphite with no barrier, which may be too easy, the precursor alone still stops up to 650 °C in rev-vdW-DF2. Other residues, or fragments that don't reach bare C, can still shut the face, so that is no sign of stability either. Near or below the simulated amounts of N* and O*, DFT's layers rebuild the face or react, so their saturation is unsure, and a real face may go on reacting."}, {"member": "NiSi₂(111)", "note": "No temperature can be given in r²SCAN+rVV10, optB88-vdW and RPBE. Any metal from the precursor by itself grows at this compound face's rates, though it would soon cover the face, so such growth may be false. The precursor's carbon has no sink in the model's main runs, so any that stays shuts the face, and limits the growth by assumption. A lack of deposition by the precursor alone, or a window's upper end, is therefore no sign that it's stable. In the other limit, if its carbon can also become graphite with no barrier, which may be too easy, the precursor alone still stops up to 650 °C in rev-vdW-DF2. Other residues, or fragments that don't reach bare C, can still shut the face, so that is no sign of stability either. Near or below the simulated amounts of N* and O*, DFT's layers rebuild the face or react, so their saturation is unsure, and a real face may go on reacting.", "rev-vdW-DF2": 923.0}, {"member": "δ-Ni₂Si(100)", "note": "No temperature can be given in rev-vdW-DF2, r²SCAN+rVV10, optB88-vdW and RPBE. With shared crowding, 798 K. As the precursor lands, a ligand already lets go of much of its hold on the metal, so its binding includes that, and its first barriers aren't those of the whole molecule. Whether a search finds such a form is partly chance, and can make similar precursors' binding differ by over 2 eV. The precursor's carbon has no sink in the model's main runs, so any that stays shuts the face, and limits the growth by assumption. A lack of deposition by the precursor alone, or a window's upper end, is therefore no sign that it's stable. In the other limit, if its carbon can also become graphite with no barrier, which may be too easy, the precursor alone first goes on depositing at 475 °C in rev-vdW-DF2. Only bare C atoms and chains become graphite, so any other fragments can jam the face, and delay that by over 100 K."}]}, {"quantity": "the lowest temperature at which one dose of the precursor by itself leaves a C atom a nm² in broken ligands, in K", "methods_and_checks": ["Our own mean-field simulations of thermal ALD on one face of the film, every 25 °C from 50 to 650 °C, with rate constants from plane-wave DFT: rev-vdW-DF2's structures and vibrations, and each functional's single points. Doses are 10 Pa of the precursor for 2 s and 100 Pa of each co-reactant for 10 s. optB88-vdW is close kin to rev-vdW-DF2, and RPBE has no dispersion, which can give a molecule a false barrier to landing. The model has only the film's own surface and buries free carbon only where a quantity says so, so it can miss the decomposition that ends a real window. It assumes that by-products never return, so that an uphill cycle can run, that a dose of Si or B limits itself, and that just one layer of a compound film can react in a cycle, and mixes freely. It also assumes that H and a co-reactant's own species don't crowd the precursor's, though in DFT's layers they do. Many windows rest on that, so a note gives rev-vdW-DF2's value with shared crowding where it differs. Each cycle has its own list of steps, whose choice can change a carbon-bearing precursor's growth hundreds of times, and decide whether there is any. A full layer can jam, since a step's products need their whole size in it, which can give a false lack of growth. Growth can be very sensitive to those sizes: making one residue 7% smaller cut one cycle's a hundredfold, and giving fragments that differ only in H their own sizes, in place of one, moved some onsets by over 200 K, in several functionals alike. Growth counts as the film's where it's near its composition, the precursor doesn't go on depositing with its residues, and no one foreign solid stays favoured, with over one atom a nm² of its foreign elements on the face, through all the doses (in unlimited growth, the precursor's) of the last cycle, or of most of the last ones where they swing. One usually is after some dose, so a real film may be impure. Growth doesn't count as self-limited where a longer dose of the precursor, or of a co-reactant with Al or Zn, was found to raise the deposit steeply, to several layers. All four functionals put every checked deposition from a halide, a carbonyl or RuO4 too far uphill, by about half of its enthalpy's mean size, so a lack of growth, or etching, may be false even where they agree. This model missed our pass mark against published processes (70% of each outcome right, and temperatures within 50 K, better than guessing their median and 75% in order). So did an earlier version, whose cases guided its changes. It ran at its own doses, on flat faces, and is fitted to no case, but wasn't built blind to any. Growth counted, self-limited or not, at any temperature that the paper tried, unless one foreign solid stayed favoured. The figures are rev-vdW-DF2's. Its new cases are too few for a pass. Of 6 processes that grew the metal, it grew it in 3, but all of those are just old cases with one more dose. In 6 that grew an oxide or a nitride, it grew no metal, but nothing else either. For 7 precursors, its temperatures of decomposition were a mean 219 K from the published ones (42% of the absolute temperature; +162 K with its sign), or 120 K (23%; +40 K) if their carbon can become graphite, against 85 K for guessing their median. Many of the published ones are only upper bounds, and one is disputed. On the old cases, which are no test of the changes, it grew the metal in 19 of the 24 that did (RPBE in 4, and rev-vdW-DF2 in 2 if every adsorbate crowds every other), and wrongly in 3 of the 11 that didn't. It was off by 78 K (16%; +58 K) in 18 lowest reported temperatures of growth, against 47 K for guessing, and by 267 K (50%; +255 K) in 8 of decomposition, or 126 K (24%; +37 K) with graphite, against 86 K. Temperatures outside 50 to 650 °C count as those ends, and without graphite 9 of the 15 precursors didn't decompose below 650 °C. Most of the processes that grew the metal burn the ligands of Ru, Rh or Ir, and none confirms the model's growth from a chloride, or of a silicide or an aluminide. The model also missed our pass mark on published processes for Co, Cu, Ni, Pt, W and four nitrides, with no silicide or aluminide among them. They were listed beforehand, but the model was then changed after runs on closely related cycles, and a few weren't calculated. In rev-vdW-DF2 it grew the metal in 13 of 15 that did (7 if every adsorbate crowds every other, and 4 in RPBE), though two of those were only a Cu precursor's own decomposition. The count stayed at 13 until more of nitrogen's steps were added, which made it 14, but that came after these results had been seen, so the gain is no test. It grew the metal in just 2 of 12 more that had been set aside as poorer tests. It grew a conducting nitride in 2 of 10 that did, and only from 450 °C. Of 28 that gave an oxide, another nitride or nothing, it wrongly grew the conductor in 11 (4 with that crowding), and nothing in 14. With O₂ or O₃ as the only co-reactant, all 12 processes of Co, Cu, Ni and W really gave oxides, but it gave the metal in 7. It was off by a mean 122 K (23% of the absolute temperature; +89 K with its sign) in 11 lowest reported temperatures of growth, most of all on the nitrides, against 79 K for guessing their median. In 11 temperatures of decomposition, many only bounds and none on Cu or Ni, it was off by 264 K (51%; +264 K), or 135 K (26%; +84 K) with graphite, against 66 K. Those figures count as 650 °C the 2 that didn't grow below that, and the 7 that didn't decompose (1 with graphite)."], "members": [{"member": "NiSi(010)", "note": "Perhaps lower in rev-vdW-DF2, r²SCAN+rVV10, optB88-vdW and RPBE. With shared crowding, 498 K. Any metal from the precursor by itself grows at this compound face's rates, though it would soon cover the face, so such growth may be false. The precursor's carbon has no sink in the model's main runs, so any that stays shuts the face, and limits the growth by assumption. A lack of deposition by the precursor alone, or a window's upper end, is therefore no sign that it's stable. In the other limit, if its carbon can also become graphite with no barrier, which may be too easy, the precursor alone still stops up to 650 °C in rev-vdW-DF2. Other residues, or fragments that don't reach bare C, can still shut the face, so that is no sign of stability either.", "rev-vdW-DF2": 323.0, "r²SCAN+rVV10": 323.0, "optB88-vdW": 323.0, "RPBE": 323.0}, {"member": "NiSi(111)", "note": "With shared crowding, 548 K. The precursor's carbon has no sink in the model's main runs, so any that stays shuts the face, and limits the growth by assumption. A lack of deposition by the precursor alone, or a window's upper end, is therefore no sign that it's stable. In the other limit, if its carbon can also become graphite with no barrier, which may be too easy, the precursor alone still stops up to 650 °C in rev-vdW-DF2. Other residues, or fragments that don't reach bare C, can still shut the face, so that is no sign of stability either. Near or below the simulated amounts of N* and O*, DFT's layers rebuild the face or react, so their saturation is unsure, and a real face may go on reacting.", "rev-vdW-DF2": 373.0, "r²SCAN+rVV10": 373.0, "optB88-vdW": 373.0, "RPBE": 448.0}, {"member": "NiSi₂(111)", "note": "Perhaps lower in rev-vdW-DF2, r²SCAN+rVV10 and optB88-vdW. With shared crowding, 498 K. Any metal from the precursor by itself grows at this compound face's rates, though it would soon cover the face, so such growth may be false. The precursor's carbon has no sink in the model's main runs, so any that stays shuts the face, and limits the growth by assumption. A lack of deposition by the precursor alone, or a window's upper end, is therefore no sign that it's stable. In the other limit, if its carbon can also become graphite with no barrier, which may be too easy, the precursor alone still stops up to 650 °C in rev-vdW-DF2. Other residues, or fragments that don't reach bare C, can still shut the face, so that is no sign of stability either. Near or below the simulated amounts of N* and O*, DFT's layers rebuild the face or react, so their saturation is unsure, and a real face may go on reacting.", "rev-vdW-DF2": 323.0, "r²SCAN+rVV10": 323.0, "optB88-vdW": 323.0, "RPBE": 548.0}, {"member": "δ-Ni₂Si(100)", "note": "With shared crowding, 473 K. As the precursor lands, a ligand already lets go of much of its hold on the metal, so its binding includes that, and its first barriers aren't those of the whole molecule. Whether a search finds such a form is partly chance, and can make similar precursors' binding differ by over 2 eV. The precursor's carbon has no sink in the model's main runs, so any that stays shuts the face, and limits the growth by assumption. A lack of deposition by the precursor alone, or a window's upper end, is therefore no sign that it's stable. In the other limit, if its carbon can also become graphite with no barrier, which may be too easy, the precursor alone first goes on depositing at 475 °C in rev-vdW-DF2. Only bare C atoms and chains become graphite, so any other fragments can jam the face, and delay that by over 100 K.", "rev-vdW-DF2": 398.0, "r²SCAN+rVV10": 423.0, "optB88-vdW": 373.0, "RPBE": 373.0}], "agreement": {"margin": 25.0, "all methods but RPBE": {"on_each_member's_sign": {"agree": 4, "disagree": 0}, "on_each_pair's_order": {"agree": 4, "disagree": 0, "too_close_to_tell": 2}}, "all methods": {"on_each_member's_sign": {"agree": 4, "disagree": 0}, "on_each_pair's_order": {"agree": 2, "disagree": 3, "too_close_to_tell": 1}}, "r²SCAN+rVV10 against rev-vdW-DF2": {"on_each_member's_sign": {"agree": 4, "disagree": 0}, "on_each_pair's_order": {"agree": 4, "disagree": 0, "too_close_to_tell": 2}, "mean_difference": 6.25, "mean_absolute_difference_as_percent_of_the_mean_size": 1.8, "mean_absolute_difference_in_changes_between_members_as_percent_of_their_mean_size": 27.3}, "optB88-vdW against rev-vdW-DF2": {"on_each_member's_sign": {"agree": 4, "disagree": 0}, "on_each_pair's_order": {"agree": 4, "disagree": 0, "too_close_to_tell": 2}, "mean_difference": -6.25, "mean_absolute_difference_as_percent_of_the_mean_size": 1.8, "mean_absolute_difference_in_changes_between_members_as_percent_of_their_mean_size": 27.3}, "RPBE against rev-vdW-DF2": {"on_each_member's_sign": {"agree": 4, "disagree": 0}, "on_each_pair's_order": {"agree": 2, "disagree": 2, "too_close_to_tell": 2}, "mean_difference": 68.8, "mean_absolute_difference_as_percent_of_the_mean_size": 22.9, "mean_absolute_difference_in_changes_between_members_as_percent_of_their_mean_size": 300.0}}}, {"quantity": "the lowest temperature at which the precursor by itself goes on depositing if its carbon can also become graphite with no barrier, in K", "methods_and_checks": ["Our own mean-field simulations of thermal ALD on one face of the film, every 25 °C from 50 to 650 °C, with rate constants from plane-wave DFT: rev-vdW-DF2's structures and vibrations, and each functional's single points. Doses are 10 Pa of the precursor for 2 s and 100 Pa of each co-reactant for 10 s. optB88-vdW is close kin to rev-vdW-DF2, and RPBE has no dispersion, which can give a molecule a false barrier to landing. The model has only the film's own surface and buries free carbon only where a quantity says so, so it can miss the decomposition that ends a real window. It assumes that by-products never return, so that an uphill cycle can run, that a dose of Si or B limits itself, and that just one layer of a compound film can react in a cycle, and mixes freely. It also assumes that H and a co-reactant's own species don't crowd the precursor's, though in DFT's layers they do. Many windows rest on that, so a note gives rev-vdW-DF2's value with shared crowding where it differs. Each cycle has its own list of steps, whose choice can change a carbon-bearing precursor's growth hundreds of times, and decide whether there is any. A full layer can jam, since a step's products need their whole size in it, which can give a false lack of growth. Growth can be very sensitive to those sizes: making one residue 7% smaller cut one cycle's a hundredfold, and giving fragments that differ only in H their own sizes, in place of one, moved some onsets by over 200 K, in several functionals alike. Growth counts as the film's where it's near its composition, the precursor doesn't go on depositing with its residues, and no one foreign solid stays favoured, with over one atom a nm² of its foreign elements on the face, through all the doses (in unlimited growth, the precursor's) of the last cycle, or of most of the last ones where they swing. One usually is after some dose, so a real film may be impure. Growth doesn't count as self-limited where a longer dose of the precursor, or of a co-reactant with Al or Zn, was found to raise the deposit steeply, to several layers. All four functionals put every checked deposition from a halide, a carbonyl or RuO4 too far uphill, by about half of its enthalpy's mean size, so a lack of growth, or etching, may be false even where they agree. This model missed our pass mark against published processes (70% of each outcome right, and temperatures within 50 K, better than guessing their median and 75% in order). So did an earlier version, whose cases guided its changes. It ran at its own doses, on flat faces, and is fitted to no case, but wasn't built blind to any. Growth counted, self-limited or not, at any temperature that the paper tried, unless one foreign solid stayed favoured. The figures are rev-vdW-DF2's. Its new cases are too few for a pass. Of 6 processes that grew the metal, it grew it in 3, but all of those are just old cases with one more dose. In 6 that grew an oxide or a nitride, it grew no metal, but nothing else either. For 7 precursors, its temperatures of decomposition were a mean 219 K from the published ones (42% of the absolute temperature; +162 K with its sign), or 120 K (23%; +40 K) if their carbon can become graphite, against 85 K for guessing their median. Many of the published ones are only upper bounds, and one is disputed. On the old cases, which are no test of the changes, it grew the metal in 19 of the 24 that did (RPBE in 4, and rev-vdW-DF2 in 2 if every adsorbate crowds every other), and wrongly in 3 of the 11 that didn't. It was off by 78 K (16%; +58 K) in 18 lowest reported temperatures of growth, against 47 K for guessing, and by 267 K (50%; +255 K) in 8 of decomposition, or 126 K (24%; +37 K) with graphite, against 86 K. Temperatures outside 50 to 650 °C count as those ends, and without graphite 9 of the 15 precursors didn't decompose below 650 °C. Most of the processes that grew the metal burn the ligands of Ru, Rh or Ir, and none confirms the model's growth from a chloride, or of a silicide or an aluminide. The model also missed our pass mark on published processes for Co, Cu, Ni, Pt, W and four nitrides, with no silicide or aluminide among them. They were listed beforehand, but the model was then changed after runs on closely related cycles, and a few weren't calculated. In rev-vdW-DF2 it grew the metal in 13 of 15 that did (7 if every adsorbate crowds every other, and 4 in RPBE), though two of those were only a Cu precursor's own decomposition. The count stayed at 13 until more of nitrogen's steps were added, which made it 14, but that came after these results had been seen, so the gain is no test. It grew the metal in just 2 of 12 more that had been set aside as poorer tests. It grew a conducting nitride in 2 of 10 that did, and only from 450 °C. Of 28 that gave an oxide, another nitride or nothing, it wrongly grew the conductor in 11 (4 with that crowding), and nothing in 14. With O₂ or O₃ as the only co-reactant, all 12 processes of Co, Cu, Ni and W really gave oxides, but it gave the metal in 7. It was off by a mean 122 K (23% of the absolute temperature; +89 K with its sign) in 11 lowest reported temperatures of growth, most of all on the nitrides, against 79 K for guessing their median. In 11 temperatures of decomposition, many only bounds and none on Cu or Ni, it was off by 264 K (51%; +264 K), or 135 K (26%; +84 K) with graphite, against 66 K. Those figures count as 650 °C the 2 that didn't grow below that, and the 7 that didn't decompose (1 with graphite)."], "members": [{"member": "NiSi(010)", "note": "No temperature can be given in rev-vdW-DF2, r²SCAN+rVV10, optB88-vdW and RPBE. Any metal from the precursor by itself grows at this compound face's rates, though it would soon cover the face, so such growth may be false. The precursor's carbon has no sink in the model's main runs, so any that stays shuts the face, and limits the growth by assumption. A lack of deposition by the precursor alone, or a window's upper end, is therefore no sign that it's stable. In the other limit, if its carbon can also become graphite with no barrier, which may be too easy, the precursor alone still stops up to 650 °C in rev-vdW-DF2. Other residues, or fragments that don't reach bare C, can still shut the face, so that is no sign of stability either."}, {"member": "NiSi(111)", "note": "No temperature can be given in rev-vdW-DF2, r²SCAN+rVV10, optB88-vdW and RPBE. With shared crowding, 798 K. The precursor's carbon has no sink in the model's main runs, so any that stays shuts the face, and limits the growth by assumption. A lack of deposition by the precursor alone, or a window's upper end, is therefore no sign that it's stable. In the other limit, if its carbon can also become graphite with no barrier, which may be too easy, the precursor alone still stops up to 650 °C in rev-vdW-DF2. Other residues, or fragments that don't reach bare C, can still shut the face, so that is no sign of stability either. Near or below the simulated amounts of N* and O*, DFT's layers rebuild the face or react, so their saturation is unsure, and a real face may go on reacting."}, {"member": "NiSi₂(111)", "note": "No temperature can be given in rev-vdW-DF2, optB88-vdW and RPBE. With shared crowding, 898 K. Any metal from the precursor by itself grows at this compound face's rates, though it would soon cover the face, so such growth may be false. The precursor's carbon has no sink in the model's main runs, so any that stays shuts the face, and limits the growth by assumption. A lack of deposition by the precursor alone, or a window's upper end, is therefore no sign that it's stable. In the other limit, if its carbon can also become graphite with no barrier, which may be too easy, the precursor alone still stops up to 650 °C in rev-vdW-DF2. Other residues, or fragments that don't reach bare C, can still shut the face, so that is no sign of stability either. Near or below the simulated amounts of N* and O*, DFT's layers rebuild the face or react, so their saturation is unsure, and a real face may go on reacting.", "r²SCAN+rVV10": 923.0}, {"member": "δ-Ni₂Si(100)", "note": "With shared crowding, 723 K. As the precursor lands, a ligand already lets go of much of its hold on the metal, so its binding includes that, and its first barriers aren't those of the whole molecule. Whether a search finds such a form is partly chance, and can make similar precursors' binding differ by over 2 eV. The precursor's carbon has no sink in the model's main runs, so any that stays shuts the face, and limits the growth by assumption. A lack of deposition by the precursor alone, or a window's upper end, is therefore no sign that it's stable. In the other limit, if its carbon can also become graphite with no barrier, which may be too easy, the precursor alone first goes on depositing at 475 °C in rev-vdW-DF2. Only bare C atoms and chains become graphite, so any other fragments can jam the face, and delay that by over 100 K.", "rev-vdW-DF2": 748.0, "r²SCAN+rVV10": 748.0, "optB88-vdW": 748.0, "RPBE": 698.0}]}, {"quantity": "the width of the film's window of self-limited growth up to 400 °C, in K (25 for each temperature in it)", "methods_and_checks": ["Our own mean-field simulations of thermal ALD on one face of the film, every 25 °C from 50 to 650 °C, with rate constants from plane-wave DFT: rev-vdW-DF2's structures and vibrations, and each functional's single points. Doses are 10 Pa of the precursor for 2 s and 100 Pa of each co-reactant for 10 s. optB88-vdW is close kin to rev-vdW-DF2, and RPBE has no dispersion, which can give a molecule a false barrier to landing. The model has only the film's own surface and buries free carbon only where a quantity says so, so it can miss the decomposition that ends a real window. It assumes that by-products never return, so that an uphill cycle can run, that a dose of Si or B limits itself, and that just one layer of a compound film can react in a cycle, and mixes freely. It also assumes that H and a co-reactant's own species don't crowd the precursor's, though in DFT's layers they do. Many windows rest on that, so a note gives rev-vdW-DF2's value with shared crowding where it differs. Each cycle has its own list of steps, whose choice can change a carbon-bearing precursor's growth hundreds of times, and decide whether there is any. A full layer can jam, since a step's products need their whole size in it, which can give a false lack of growth. Growth can be very sensitive to those sizes: making one residue 7% smaller cut one cycle's a hundredfold, and giving fragments that differ only in H their own sizes, in place of one, moved some onsets by over 200 K, in several functionals alike. Growth counts as the film's where it's near its composition, the precursor doesn't go on depositing with its residues, and no one foreign solid stays favoured, with over one atom a nm² of its foreign elements on the face, through all the doses (in unlimited growth, the precursor's) of the last cycle, or of most of the last ones where they swing. One usually is after some dose, so a real film may be impure. Growth doesn't count as self-limited where a longer dose of the precursor, or of a co-reactant with Al or Zn, was found to raise the deposit steeply, to several layers. All four functionals put every checked deposition from a halide, a carbonyl or RuO4 too far uphill, by about half of its enthalpy's mean size, so a lack of growth, or etching, may be false even where they agree. This model missed our pass mark against published processes (70% of each outcome right, and temperatures within 50 K, better than guessing their median and 75% in order). So did an earlier version, whose cases guided its changes. It ran at its own doses, on flat faces, and is fitted to no case, but wasn't built blind to any. Growth counted, self-limited or not, at any temperature that the paper tried, unless one foreign solid stayed favoured. The figures are rev-vdW-DF2's. Its new cases are too few for a pass. Of 6 processes that grew the metal, it grew it in 3, but all of those are just old cases with one more dose. In 6 that grew an oxide or a nitride, it grew no metal, but nothing else either. For 7 precursors, its temperatures of decomposition were a mean 219 K from the published ones (42% of the absolute temperature; +162 K with its sign), or 120 K (23%; +40 K) if their carbon can become graphite, against 85 K for guessing their median. Many of the published ones are only upper bounds, and one is disputed. On the old cases, which are no test of the changes, it grew the metal in 19 of the 24 that did (RPBE in 4, and rev-vdW-DF2 in 2 if every adsorbate crowds every other), and wrongly in 3 of the 11 that didn't. It was off by 78 K (16%; +58 K) in 18 lowest reported temperatures of growth, against 47 K for guessing, and by 267 K (50%; +255 K) in 8 of decomposition, or 126 K (24%; +37 K) with graphite, against 86 K. Temperatures outside 50 to 650 °C count as those ends, and without graphite 9 of the 15 precursors didn't decompose below 650 °C. Most of the processes that grew the metal burn the ligands of Ru, Rh or Ir, and none confirms the model's growth from a chloride, or of a silicide or an aluminide. The model also missed our pass mark on published processes for Co, Cu, Ni, Pt, W and four nitrides, with no silicide or aluminide among them. They were listed beforehand, but the model was then changed after runs on closely related cycles, and a few weren't calculated. In rev-vdW-DF2 it grew the metal in 13 of 15 that did (7 if every adsorbate crowds every other, and 4 in RPBE), though two of those were only a Cu precursor's own decomposition. The count stayed at 13 until more of nitrogen's steps were added, which made it 14, but that came after these results had been seen, so the gain is no test. It grew the metal in just 2 of 12 more that had been set aside as poorer tests. It grew a conducting nitride in 2 of 10 that did, and only from 450 °C. Of 28 that gave an oxide, another nitride or nothing, it wrongly grew the conductor in 11 (4 with that crowding), and nothing in 14. With O₂ or O₃ as the only co-reactant, all 12 processes of Co, Cu, Ni and W really gave oxides, but it gave the metal in 7. It was off by a mean 122 K (23% of the absolute temperature; +89 K with its sign) in 11 lowest reported temperatures of growth, most of all on the nitrides, against 79 K for guessing their median. In 11 temperatures of decomposition, many only bounds and none on Cu or Ni, it was off by 264 K (51%; +264 K), or 135 K (26%; +84 K) with graphite, against 66 K. Those figures count as 650 °C the 2 that didn't grow below that, and the 7 that didn't decompose (1 with graphite)."], "members": [{"member": "NiSi(010)", "note": "Any metal from the precursor by itself grows at this compound face's rates, though it would soon cover the face, so such growth may be false. The precursor's carbon has no sink in the model's main runs, so any that stays shuts the face, and limits the growth by assumption. A lack of deposition by the precursor alone, or a window's upper end, is therefore no sign that it's stable. In the other limit, if its carbon can also become graphite with no barrier, which may be too easy, the precursor alone still stops up to 650 °C in rev-vdW-DF2. Other residues, or fragments that don't reach bare C, can still shut the face, so that is no sign of stability either.", "rev-vdW-DF2": 0.0, "r²SCAN+rVV10": 0.0, "optB88-vdW": 0.0, "RPBE": 0.0}, {"member": "NiSi(111)", "note": "The precursor's carbon has no sink in the model's main runs, so any that stays shuts the face, and limits the growth by assumption. A lack of deposition by the precursor alone, or a window's upper end, is therefore no sign that it's stable. In the other limit, if its carbon can also become graphite with no barrier, which may be too easy, the precursor alone still stops up to 650 °C in rev-vdW-DF2. Other residues, or fragments that don't reach bare C, can still shut the face, so that is no sign of stability either. Near or below the simulated amounts of N* and O*, DFT's layers rebuild the face or react, so their saturation is unsure, and a real face may go on reacting.", "rev-vdW-DF2": 0.0, "r²SCAN+rVV10": 0.0, "optB88-vdW": 0.0, "RPBE": 0.0}, {"member": "NiSi₂(111)", "note": "Any metal from the precursor by itself grows at this compound face's rates, though it would soon cover the face, so such growth may be false. The precursor's carbon has no sink in the model's main runs, so any that stays shuts the face, and limits the growth by assumption. A lack of deposition by the precursor alone, or a window's upper end, is therefore no sign that it's stable. In the other limit, if its carbon can also become graphite with no barrier, which may be too easy, the precursor alone still stops up to 650 °C in rev-vdW-DF2. Other residues, or fragments that don't reach bare C, can still shut the face, so that is no sign of stability either. At 300 °C in r²SCAN+rVV10 the cycles don't settle, but swing, and their mean is given. Such swings need the model's uniform layer, and may not be real. Near or below the simulated amounts of N* and O*, DFT's layers rebuild the face or react, so their saturation is unsure, and a real face may go on reacting.", "rev-vdW-DF2": 0.0, "r²SCAN+rVV10": 0.0, "optB88-vdW": 0.0, "RPBE": 0.0}, {"member": "δ-Ni₂Si(100)", "note": "As the precursor lands, a ligand already lets go of much of its hold on the metal, so its binding includes that, and its first barriers aren't those of the whole molecule. Whether a search finds such a form is partly chance, and can make similar precursors' binding differ by over 2 eV. The precursor's carbon has no sink in the model's main runs, so any that stays shuts the face, and limits the growth by assumption. A lack of deposition by the precursor alone, or a window's upper end, is therefore no sign that it's stable. In the other limit, if its carbon can also become graphite with no barrier, which may be too easy, the precursor alone first goes on depositing at 475 °C in rev-vdW-DF2. Only bare C atoms and chains become graphite, so any other fragments can jam the face, and delay that by over 100 K. Near or below the simulated amounts of Si*, DFT's layers rebuild the face or react, so their saturation is unsure, and a real face may go on reacting.", "rev-vdW-DF2": 0.0, "r²SCAN+rVV10": 0.0, "optB88-vdW": 0.0, "RPBE": 0.0}], "agreement": {"margin": 25.0, "all methods but RPBE": {"on_each_member's_sign": {"agree": 0, "disagree": 0, "too_close_to_tell": 4}, "on_each_pair's_order": {"agree": 0, "disagree": 0, "too_close_to_tell": 6}}, "all methods": {"on_each_member's_sign": {"agree": 0, "disagree": 0, "too_close_to_tell": 4}, "on_each_pair's_order": {"agree": 0, "disagree": 0, "too_close_to_tell": 6}}, "r²SCAN+rVV10 against rev-vdW-DF2": {"on_each_member's_sign": {"agree": 0, "disagree": 0, "too_close_to_tell": 4}, "on_each_pair's_order": {"agree": 0, "disagree": 0, "too_close_to_tell": 6}, "mean_difference": 0.0, "mean_absolute_difference_as_percent_of_the_mean_size": null, "mean_absolute_difference_in_changes_between_members_as_percent_of_their_mean_size": null}, "optB88-vdW against rev-vdW-DF2": {"on_each_member's_sign": {"agree": 0, "disagree": 0, "too_close_to_tell": 4}, "on_each_pair's_order": {"agree": 0, "disagree": 0, "too_close_to_tell": 6}, "mean_difference": 0.0, "mean_absolute_difference_as_percent_of_the_mean_size": null, "mean_absolute_difference_in_changes_between_members_as_percent_of_their_mean_size": null}, "RPBE against rev-vdW-DF2": {"on_each_member's_sign": {"agree": 0, "disagree": 0, "too_close_to_tell": 4}, "on_each_pair's_order": {"agree": 0, "disagree": 0, "too_close_to_tell": 6}, "mean_difference": 0.0, "mean_absolute_difference_as_percent_of_the_mean_size": null, "mean_absolute_difference_in_changes_between_members_as_percent_of_their_mean_size": null}}}]}